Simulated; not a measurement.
{"formula": "Rb2Mg5P4", "space_group": "Cmcm", "property": "Bader charges", "method": {"name": "r²SCAN, with Bader's analysis of the density", "program": "our DFT code", "known_error": "In our tests on over 100 crystals, our DFT code's and VASP's mean charges of an element differed by 0.01 e in the median, and by about 0.3 e at most, in perchlorates, where our DFT code's match a calculation with all the electrons."}, "notes": ["A Bader charge is not an oxidation state: in a salt it's usually smaller, and in an alloy it also counts how the atoms share the space.", "Our own script averages the atoms' charges, and gives any maximum of the density on a bond between two like atoms of a non-metal or metalloid to those atoms.", "The remaining notes are on the crystal's structure and ground state.", "The gap in r²SCAN is typically 20 to 30% too narrow, by our tests."], "values": {"mean_charges_e": {"Rb": 0.75, "Mg": 1.6, "P": -2.37}, "mean_basin_volumes_Å3": {"Rb": 26.5, "Mg": 6.8, "P": 42.7}}, "structure": {"cell": {"a": 11.937, "b": 7.179, "c": 12.048}, "sites": [["Rb", "8e", 0.2108, 0, 0], ["Mg", "4c", 0, 0.0087, 0.25], ["Mg", "8f", 0, 0.3576, 0.6084], ["Mg", "8g", 0.1458, 0.3754, 0.25], ["P", "8f", 0, 0.2773, 0.0982], ["P", "8g", 0.1549, 0.7456, 0.25]], "relaxed_in": "r²SCAN", "starting_structure": "a guess, made by putting other elements into another crystal's structure, and relaxing or resizing it with learned potentials"}, "ground_state": {"method": "r²SCAN", "program": "our DFT code", "energy_above_hull_meV_per_atom": 0, "magnetic_order": "none"}, "run_times": {"this_property": ["Our DFT code, r²SCAN single point with Bader charges (22 atoms, 96 k-points): 7 s on 16 vCPUs (AMD EPYC)."]}}